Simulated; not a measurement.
{"formula": "Ga2AsSe4", "space_group": "P4/nnc", "property": "effective masses", "method": {"name": "r²SCAN+rVV10 without spin–orbit coupling or phonons, as the bare bands' conductivity masses, averaged over each edge's carriers at 300 K", "program": "The DFT code and BoltzTraP2 26.3.1", "known_error": "In our tests against HSE06 with spin–orbit coupling, r²SCAN's mean masses were 8% off for the electrons of 12 semiconductors and 13% off for the holes of nine, which were mostly too light."}, "notes": ["A carrier's mass is the harmonic mean over directions.", "The distance to the next band is the least at one k-point, among the states within 0.1 eV of the edge.", "Spin–orbit coupling splits a degenerate valence top, and can make the holes' density-of-states mass lighter.", "Coordinates of k are in the reciprocal axes of the conventional cell.", "The remaining notes are on the crystal's structure and ground state.", "The gap in r²SCAN+rVV10 is typically 20 to 30% too narrow, by our tests."], "structure": {"origin_choice": 2, "cell": {"a": 7.45, "c": 12.554}, "sites": [["Ga", "4c", 0.25, 0.75, 0.75], ["Ga", "4d", 0.25, 0.75, 0], ["As", "4e", 0.25, 0.25, 0.1425], ["Se", "16k", 0.0743, 0.5757, 0.6264]], "relaxed_in": "r²SCAN+rVV10", "starting_structure": "a guess, made by putting other elements into another crystal's structure, and relaxing or resizing it with learned potentials"}, "values": {"electron_mass_mₑ": 0.43, "electron_masses_by_direction_mₑ": {"in the ab plane": 0.46, "along c": 0.38}, "electron_density_of_states_mass_mₑ": 1.3, "effective_density_of_conduction_states_at_300_K_per_cm3": 3.6e+19, "conduction_bottom_at": "near k = (0.18, 0.18, 0)", "distance_to_the_next_conduction_band_eV": 0.0, "hole_mass_mₑ": 0.91, "hole_masses_by_direction_mₑ": {"in the ab plane": 0.65, "along c": 4.4}, "hole_density_of_states_mass_mₑ": 2.0, "effective_density_of_valence_states_at_300_K_per_cm3": 7.2e+19, "valence_top_at": "M", "distance_to_the_next_valence_band_eV": 0.0}, "ground_state": {"method": "r²SCAN+rVV10", "program": "dft", "energy_above_hull_meV_per_atom": 43, "magnetic_order": "none"}, "notes_on_the_results": {"notes": ["Two bands meet at the valence top, to within 5 meV."]}, "run_times": {"this_property": ["r²SCAN+rVV10 single point with band energies, 6 runs (28 atoms, 18 k-points): from 12 s (bands at 16 k-points) to 1.9 min (bands at 241 k-points) on 16 vCPUs (AMD EPYC), summing to 7.1 min.", "r²SCAN+rVV10 single point with band energies (28 atoms, 18 k-points, bands at 2 k-points): 24 s on 4 vCPUs (Intel Xeon).", "BoltzTraP2, band interpolation and Boltzmann transport (28 atoms, 10 bands, 558 irreducible k-points): 5 s on 4 vCPUs (AMD EPYC).", "Together these used 1.9 vCPU-hours."]}}